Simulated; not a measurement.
{"formula": "Rb3GdSi2O7", "space_group": "P6_3/mmc", "property": "effective masses", "method": {"name": "r²SCAN without spin–orbit coupling or phonons, as the bare bands' conductivity masses, averaged over each edge's carriers at 300 K", "program": "The DFT code and BoltzTraP2 26.3.1", "known_error": "We have no test on magnets, whose masses depend strongly on the functional."}, "notes": ["A carrier's mass is the harmonic mean over directions.", "The distance to the next band is the least at one k-point, among the states within 0.1 eV of the edge.", "A density-of-states mass is that of one band with both spins which would hold as many carriers.", "Spin–orbit coupling on its heavy atoms can change the masses markedly.", "The moments are held in their order, which a real crystal may have lost at 300 K. Another order, even of nearly the same energy, can halve or double a heavy mass.", "Values are capped at 50 mₑ. A heavier mass is only rough, and the interpolation's noise can make it far too light.", "The remaining notes are on the crystal's structure and ground state.", "The gap in r²SCAN is typically 20 to 30% too narrow, by our tests.", "r²SCAN can choose the wrong magnetic order, or give one to a crystal that really has none."], "caution": "The crystal's structure or ground state is in some doubt; see the notes after the results.", "values": {"electron_mass_mₑ": 0.56, "electron_masses_by_direction_mₑ": {"in the ab plane": 0.6, "along c": 0.5}, "electron_density_of_states_mass_mₑ": 0.41, "effective_density_of_conduction_states_at_300_K_per_cm3": 6.6e+18, "conduction_bottom_at": "Γ", "distance_to_the_next_conduction_band_of_its_spin_eV": 0.4, "distance_to_the_conduction_bottom_of_the_other_spin_eV": 0.03, "hole_mass_mₑ": 3.0, "hole_masses_by_direction_mₑ": {"in the ab plane": 2.0, "along c": "over 50"}, "hole_density_of_states_mass_mₑ": 4.3, "effective_density_of_valence_states_at_300_K_per_cm3": 2.2e+20, "valence_top_at": "Γ", "distance_to_the_next_valence_band_of_its_spin_eV": 0.0, "distance_to_the_valence_top_of_the_other_spin_eV": 0.0}, "structure": {"cell": {"a": 5.908, "c": 14.205}, "sites": [["Rb", "2b", 0, 0, 0.25], ["Rb", "4f", "1/3", "2/3", 0.596], ["Gd", "2a", 0, 0, 0], ["Si", "4f", "1/3", "2/3", 0.1327], ["O", "2c", "1/3", "2/3", 0.25], ["O", "12k", 0.1826, 0.3652, 0.0962]], "relaxed_in": "r²SCAN", "starting_structure": "a guess, made by putting other elements into another crystal's structure, and relaxing or resizing it with learned potentials"}, "ground_state": {"method": "r²SCAN", "program": "dft", "energy_above_hull_meV_per_atom": 0, "magnetic_order": "ferromagnetic", "kind_of_order_is_decided_in_this_method": false}, "notes_on_the_results": {"notes": ["Holes, whose edge lies at Γ: 2.00 mₑ in the ab plane and over 170 along c, with a harmonic mean of 2.98. Their density-of-states mass, that of one band with both spins which would hold as many carriers as all their valleys do, is 4.31 mₑ. At the edge's own wavevector, the next band of its spin lies 0.01 eV lower. Among the states within 0.1 eV of the edge, that vertical distance falls to zero. The other spin's edge lies at about the same level.", "The remaining notes are on the crystal's structure and ground state.", "The magnetic order is undecided, since the lowest states are too close to rank with confidence."]}, "run_times": {"this_property": ["r²SCAN single point with band energies, 6 runs (26 atoms, 147 k-points, spin-polarised): from 24 s (bands at 20 k-points) to 84 s (bands at 320 k-points) on 16 vCPUs, summing to 4.7 min.", "BoltzTraP2, band interpolation and Boltzmann transport (26 atoms, 20 bands, 149 irreducible k-points): 13 s on 4 vCPUs (Intel Xeon).", "Together these used 75 vCPU-minutes."]}}